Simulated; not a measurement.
{"property": "nucleation of a metal on a surface: a small cluster, flat against heaped", "metal": "Zn", "atoms": 5, "substrate": "bare TiN(111), ending in Ti", "series": ["Zn clusters on bare TiN(111), ending in Ti, by the number of atoms", "Clusters of 5 atoms on bare TiN(111), ending in Ti, by the metal", "Clusters of 5 Zn atoms, by the substrate"], "slab": "The slab was cut from the bulk crystal, with 7 atomic layers, of which 4 are Ti. The lowest 3 are held at the bulk's places. A held layer of O covers its back. Its cell has 96 atoms. This slab's lowest state is magnetic in r²SCAN+rVV10, and more weakly so in RPBE, which wasn't checked against a measurement.", "method": "Plane-wave PAW DFT, with a dipole correction, a 3×3 k-mesh and 0.15 eV of Gaussian smearing, from which the energies are extrapolated to none. PBEsol (cutoff 510 eV) chose the structures. r²SCAN+rVV10 (570 eV) and RPBE (510 eV) relaxed those again wherever they give a value, with no wider search. All are on r²SCAN+rVV10's lattice. In the DFT code each final energy had a search for lower electronic states with collinear spins, which doesn't try every magnetic order. There is no spin–orbit, zero-point or thermal term, and no vibrations were calculated. The free atom is in each method's lowest state, which needn't be the real atom's.", "search": "The learned potentials PET-MAD-S v1.6.0 and PET-OMat-S v1.0.0 (with D3) and a third one relaxed 470 random, grown and altered starts, and any that split or came within 4.3 Å of its periodic image was dropped. PBEsol at 450 eV on a 2×2 k-mesh shifted off Γ began to relax 14 of their low structures, and went on with 5, of which 3 had the full settings. A potential also chose some of the relaxations' steps, but every structure here ends on DFT's own forces (at most 0.06 eV/Å, or 0.08 in the other relaxed methods).", "definitions": "A cluster is heaped if an atom sits on top of others, or stands over 1.2 Å above one and clearly further from the slab, so an upright one counts. Any other is called flat, and can be tilted, puckered or even three-dimensional. Either may be a saddle. One under which a bond of the slab has parted counts apart, as reacted. Reactions, alloying and defects weren't searched for. But for their difference, the energies are of the lower of flat and heaped, and a positive binding is a gain.", "known_errors": "This method missed our own marks against measurements. In r²SCAN+rVV10, dimers' binding on metals had a median error of 47% (0.09 eV; always guessing the measured median gives 34%), too strong in 6 of 14, with the right sign in 10 of 11 changes over 0.1 eV. Lone atoms' binding, nearly all on metals, had a median error of 26% (0.53 eV; always guessing the measured median gives 15%), too strong in 21 of 26, with the right sign in 48 of 62 changes over 0.1 eV. Whether the flat cluster of six is the lower gave the observed wetting in 50 of 59 pairs, and wrongly said 'wets' in 9 and 'does not wet' in 0, while guessing that metals alone are wetted gets 50. No nitride, silica or passivated face was among these. A search of twice the effort from another seed, on 25 random pairs of this sort, ended over 0.1 eV lower for 8 of 129 structures and as much higher for 1 (by at most 1.2 eV, or 11% of that one's binding against free atoms). It found 6 forms that the first hadn't, and missed 3. With a denser mesh (and a metal one layer thicker) or a wider sheet, the binding per atom of 12 clusters of four against free atoms moved by at most 0.09 eV (2%). Heaped less flat moved by at most 0.11 eV (10% of its mean size), but for one case whose new search missed the lowest heap, by 2.0 eV.", "doubts": ["Some of these results are doubtful; see the notes after them."], "energies_eV": {"heaped less flat, for the whole cluster (positive if flat is lower)": {"PBEsol": 1.09, "r²SCAN+rVV10": 1.12, "RPBE": 0.86}, "binding per atom, against lone adatoms": {"PBEsol": 0.21, "r²SCAN+rVV10": 0.23, "RPBE": 0.11}, "binding of the last atom, against a lone adatom": {"PBEsol": 0.38, "r²SCAN+rVV10": 0.39, "RPBE": 0.23}, "energy per atom over the bulk metal": {"PBEsol": -0.5, "r²SCAN+rVV10": -0.45, "RPBE": -0.58}, "binding per atom, against free atoms": {"PBEsol": 2.09, "r²SCAN+rVV10": 2.14, "RPBE": 1.32}, "binding against two clusters, of 3 and 2 atoms": {"PBEsol": 0.55, "r²SCAN+rVV10": 0.59, "RPBE": 0.25}}, "agreement_on_the_sign": {"heaped less flat, for the whole cluster (positive if flat is lower)": "all 3 methods agree", "binding per atom, against lone adatoms": "all 3 methods agree"}, "structures_in_PBEsol": {"surface_cell_ang": [[10.35, 0.0], [-5.17, 8.96]], "flat": {"shape": "planar", "raised_atoms": 0, "distances_between_neighbours_ang": [2.63, 2.66, 2.67, 2.76, 2.76, 2.83, 2.83], "each_atom's_nearest_in_the_slab_ang": ["Ti 2.64, Ti 2.67, Ti 2.80", "Ti 2.66, Ti 2.66, Ti 2.87", "Ti 2.51, Ti 2.75, Ti 2.76", "Ti 2.64, Ti 2.67, Ti 2.80", "Ti 2.51, Ti 2.76, Ti 2.76"], "heights_over_the_clean_slab's_highest_atom_but_H_ang": [2.07, 2.12, 2.04, 2.07, 2.04], "largest_move_of_a_slab_atom_but_H_ang": 0.04, "bader_charge_e": -2.28, "atoms'_Hirshfeld_moments_muB": [0.0, 0.0, 0.0, 0.0, 0.0], "moment_of_the_cell_muB": 0.0, "work_function_eV": 4.15, "binding_within_the_cluster_lifted_off_and_frozen_eV": 1.14, "binding_of_that_frozen_cluster_to_the_slab_eV": 9.3, "distance_to_its_periodic_image_ang": 5.6, "atoms_from_its_middle_ang": ["Zn 0.42 1.90 0.00", "Zn 0.44 -0.76 0.06", "Zn 2.89 0.51 -0.03", "Zn -1.86 0.59 0.00", "Zn -1.89 -2.24 -0.03"], "nearest_slab_atoms_ang": ["Ti -1.16 -0.95 -2.06", "Ti 1.41 0.53 -2.06", "Ti -1.17 2.02 -2.10", "Ti 3.99 -0.96 -2.08", "Ti -1.16 -3.94 -2.07", "Ti -3.74 -2.44 -2.07", "Ti 3.98 2.02 -2.07", "Ti -3.75 0.52 -2.06", "Ti 1.43 3.51 -2.06", "Ti 1.41 -2.43 -2.06"]}, "heaped": {"shape": "three-dimensional", "raised_atoms": 1, "distances_between_neighbours_ang": [2.48, 2.48, 2.49, 2.85, 2.86, 2.86, 2.87, 3.02], "each_atom's_nearest_in_the_slab_ang": ["Ti 2.66, Ti 2.70, Ti 2.72", "Ti 2.66, Ti 2.71, Ti 2.72", "Ti 2.54, Ti 2.74, Ti 2.75", "Ti 2.66, Ti 2.67, Ti 2.75", "Ti 4.22"], "heights_over_the_clean_slab's_highest_atom_but_H_ang": [2.06, 2.06, 2.04, 2.06, 3.88], "largest_move_of_a_slab_atom_but_H_ang": 0.03, "bader_charge_e": -1.91, "atoms'_Hirshfeld_moments_muB": [0.0, 0.0, 0.0, 0.0, 0.0], "moment_of_the_cell_muB": 1.7, "work_function_eV": 4.05, "binding_within_the_cluster_lifted_off_and_frozen_eV": 1.59, "binding_of_that_frozen_cluster_to_the_slab_eV": 7.75, "distance_to_its_periodic_image_ang": 5.5, "atoms_from_its_middle_ang": ["Zn 0.15 1.51 -0.36", "Zn 0.15 -1.51 -0.36", "Zn 2.57 0.00 -0.38", "Zn -2.28 -0.01 -0.36", "Zn -0.59 0.00 1.46"], "nearest_slab_atoms_ang": ["Ti 1.07 0.00 -2.42", "Ti -1.52 -1.50 -2.43", "Ti -1.52 1.50 -2.43", "Ti 1.08 2.98 -2.43", "Ti 1.08 -2.99 -2.43", "Ti 3.64 1.49 -2.42", "Ti 3.64 -1.49 -2.42", "Ti -4.12 0.00 -2.41"]}}, "lone_adatom": {"binding_against_the_free_atom_eV": {"PBEsol": 1.88, "r²SCAN+rVV10": 1.91, "RPBE": 1.21}, "in_PBEsol": {"each_atom's_nearest_in_the_slab_ang": ["Ti 2.63, Ti 2.63, Ti 2.64"], "heights_over_the_clean_slab's_highest_atom_but_H_ang": [1.96], "largest_move_of_a_slab_atom_but_H_ang": 0.03, "bader_charge_e": -0.48, "atoms'_Hirshfeld_moments_muB": [0.0], "moment_of_the_cell_muB": 5.4, "work_function_eV": 4.35}}, "free_atom's_unpaired_electrons": {"PBEsol": 0.0, "r²SCAN+rVV10": 0.0, "RPBE": 0.0}, "bulk_metal_cohesive_energy_eV": {"PBEsol": 1.58, "r²SCAN+rVV10": 1.69, "RPBE": 0.74}, "clean_slab_in_PBEsol": {"work_function_eV": 4.6}, "other_runs": "Those of the lone adatom, the clean slab and the other references are in this pair's record of two atoms, and each smaller cluster's in its own.", "notes_on_the_results": {"doubts": ["Under the flat cluster, the slab's own moment changed by -7 μB in PBEsol.", "With 4 and 5 Zn a learned potential gave a lower structure that came too near its periodic image, such as an endless chain, so a larger cell may hold a lower and longer shape.", "The program questioned the state or energy of the heaped cluster of 4 in PBEsol (unconfirmed_state) and the heaped cluster of 4 in RPBE (unconfirmed_state).", "The clean slab is magnetic in PBEsol, r²SCAN+rVV10 and RPBE, which may be an artefact, and the energies there include whatever of that magnetism the metal quenches."]}, "run_times": ["relaxations with a learned potential, and not DFT, 4 runs (101 atoms): 1 to 23 s each on one shared H100.", "search for a cluster's structures on the learned potential PET-MAD-S v1.6.0 (101 atoms): 327 s on 8 vCPUs (Intel Xeon).", "search for a cluster's structures on the learned potential PET-OMat-S v1.0.0 (101 atoms): 756 s on 8 vCPUs (AMD EPYC).", "PBEsol points of a first look at a cluster, in the DFT code, 2 runs (101 atoms): 201 to 248 s each on 16 vCPUs (AMD EPYC 9755, Intel Xeon).", "PBEsol points of a first look at a cluster (first steps chosen on PET-OMat-S v1.0.0, corrected to them), in the DFT code, 6 runs (101 atoms): 124 to 493 s each on 16 vCPUs (AMD EPYC, AMD EPYC 9755, Intel Xeon, Intel Xeon 6975P-C).", "PBEsol points of a first look at a cluster (first steps chosen on PET-MAD-S v1.6.0, corrected to them), in the DFT code, 6 runs (101 atoms): 115 to 423 s each on 16 vCPUs (AMD EPYC, AMD EPYC 9755, Intel Xeon).", "PBEsol points that relax a cluster (first steps chosen on PET-OMat-S v1.0.0, corrected to them), in the DFT code (101 atoms): 75 s on 16 vCPUs (AMD EPYC).", "PBEsol points that relax a cluster, in the DFT code, 2 runs (101 atoms): 56 to 66 s each on 16 vCPUs (AMD EPYC).", "PBEsol points that relax a cluster, with the search for lower states (first steps chosen on PET-OMat-S v1.0.0, corrected to them), in the DFT code (101 atoms): 336 s on 32 vCPUs (AMD EPYC).", "PBEsol points that relax a cluster, with the search for lower states, in the DFT code (101 atoms): 580 s on 32 vCPUs (AMD EPYC).", "PBEsol points that relax a cluster, with the search for lower states (first steps chosen on PET-MAD-S v1.6.0, corrected to them), in the DFT code (101 atoms): 948 s on 32 vCPUs (Intel Xeon).", "r²SCAN+rVV10 points that relax a cluster, with the search for lower states (first steps chosen on PET-OMat-S v1.0.0, corrected to them), in the DFT code (101 atoms): 810 s on 32 vCPUs (AMD EPYC).", "RPBE points that relax a cluster, with the search for lower states (first steps chosen on PET-OMat-S v1.0.0, corrected to them), in the DFT code (101 atoms): 628 s on 32 vCPUs (AMD EPYC).", "PBEsol single points of a cluster lifted off its slab, with the search for lower states, in the DFT code, 2 runs (5 atoms): 21 to 59 s each on 8 vCPUs (AMD EPYC, Intel Xeon).", "r²SCAN+rVV10 points that relax a cluster, with the search for lower states (first steps chosen on PET-MAD-S v1.6.0, corrected to them), in the DFT code (101 atoms): 1,051 s on 32 vCPUs (AMD EPYC).", "RPBE points that relax a cluster, with the search for lower states (first steps chosen on PET-MAD-S v1.6.0, corrected to them), in the DFT code (101 atoms): 611 s on 32 vCPUs (AMD EPYC)."]}